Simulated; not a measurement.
{"material": "Pm-3m VRh₃(111) on P6₃/mmc WS₂(0001)", "family": "metals on semiconductors and insulators", "design": {"substrate": "WS2", "film": "VRh3", "fit": 1}, "method": "One abrupt interface between two stoichiometric slabs in vacuum, at 0 K, with the film strained to the substrate. Indices are on the axes of each space group's standard setting. Each crystal was relaxed beforehand in r²SCAN+rVV10 in VASP. The learned potential PET-MAD ranked its faces and endings, and with D3 chose the arrangement, and but for magnetic metals and some other magnets set the film's thinning and inner displacements and each slab's far face, which DFT holds as they are. r²SCAN+rVV10 in our DFT code (PAW, 480 eV, dipole correction) relaxed up to 6 Å on each side of the interface, and the same atoms of each slab alone, for up to three pairs of endings. The values are those of the pair with the highest work of separation less the cost of its two cuts, which is the potential's less what the bare slabs gain in DFT. Band edges are those of the unstrained bulk crystals in HSE06, plus any spin–orbit shift from r²SCAN in VASP, lined up by the atoms' potentials in each slab's middle, and followed to the interface along any field there.", "check_against_measurements": {"summary": "The barriers were compared with published measurements on 249 pairs, whatever face was measured and with a pair's two barriers related by its measured gap, and were 0.45 eV off for electrons and 0.53 for holes (root mean square), with the largest misses on wide gaps. Their differences between two substrates under one metal beat predicting none, though for electrons only narrowly without the gaps of over 5 eV, but those between two metals on one substrate didn't: they were 0.44 eV off against 0.38, though 70% of those measured at 0.2 eV or more had the right sign. The works were compared with those of 62 pairs, mostly from liquid drops on ceramics or glass and then raised by 28% (the median by which the solid metals' calculated surface energies exceed their liquids' measured surface tensions), and were 0.76 J/m² too high on average, most of all on nitrides, SiC and diamond, and their differences were worse than predicting none (1.04 against 0.54 J/m²). The dipole is unchecked. Where two metals' barriers were calculated to differ by 0.65 eV or more, the measured difference was typically a third of that, so a ranking of metals is the calculation's, and may not hold in real contacts. The 25 electron barriers that were calculated at 0.6 eV or less, with 1.5 eV or more for holes, were 0.5 eV too low on average. About a fifth of the library was added after this comparison: most of its magnets, ordered alloys and semimetals, every crystal of over 24 atoms, and those with Pr, Nd or a noble gas. Eleven electron barriers with those metals, seven of them Cr's, were then 0.77 eV off, or 0.43 without Cr on BN, which was 2.2 eV too low. Three more were stopped unfinished.", "properties": {"electron barrier": {"bar": "missed, with an error in a change of substrate of 0.63 eV, against a bar of 0.40 and 1.31 for predicting no change", "least_change_taken_as_resolved": "0.65 eV"}, "hole barrier": {"bar": "missed, with an error in a change of substrate of 0.80 eV, against a bar of 0.40 and 1.71 for predicting no change", "least_change_taken_as_resolved": "0.8 eV"}}, "failed": {"a barrier's change between two metals on one substrate": "an error of 0.44 eV, against a bar of 0.40 and 0.38 for predicting no change", "work of separation": "an error in a change of 1.04 J/m², against a bar of 0.45 and 0.54 for predicting no change"}}, "known_limit": "Against measurements of liquid metals on crystals with a gap, this method's works of separation did worse than predicting no change. They are those of ideal, clean faces, and can be many times the measured ones, above all on diamond, SiC and nitrides.", "warnings": ["Nothing tests how far the two crystals would react in time, or whether this interface could be grown. Other faces, endings or oxygen contents can give very different values."], "substrate": {"formula": "WS2", "space_group": "P6_3/mmc", "lattice_lengths_A": [3.167, 3.167, 12.419], "face": "(0001)", "cells_in_the_ending": 1, "outer_planes_before_relaxing": "S, W at 1.6 Å", "on_the_relaxed_bare_face": "each element's outermost atom lies at a depth of 0.0 Å for S and 1.6 Å for W", "hse06_gap_eV": 1.5, "r2scan_rvv10_gap_without_spin_orbit_coupling_eV": 1.11, "spin_orbit_coupling_included": true, "bare_ionisation_energy_eV": 5.46, "bare_electron_affinity_eV": 3.95}, "film": {"formula": "VRh3", "space_group": "Pm-3m", "lattice_lengths_A": [3.769, 3.769, 3.769], "face": "(111)", "cells_in_the_ending": 1, "outer_planes_before_relaxing": "VRh₃, VRh₃ at 2.2 Å", "on_the_relaxed_bare_face": "each element's outermost atom lies at a depth of 0.0 Å for Rh and 0.2 Å for V", "note": "The lattice lengths are the unstrained crystal's, and the bare levels the strained film's.", "bare_work_function_eV": 4.99}, "fit": "1 cell of VRh₃(111) on 3 of WS₂(0001), with [1-10] along [1-100], in 26.1 Å² and 60 atoms; the film is strained by +2.9% and +2.9% in the plane and −1.4% along its normal", "values": {"electron_barrier_eV": 0.56, "hole_barrier_eV": 0.94, "work_of_separation_J_per_m2": 1.56, "shortest_distance_across_A": 2.33, "interface_dipole_eV": 0.48}, "standard_errors": {}, "definitions": {"electron_barrier_eV": "The substrate's conduction edge less the Fermi level.", "hole_barrier_eV": "The Fermi level less the substrate's valence edge.", "work_of_separation_J_per_m2": "The energy to part the interface into two relaxed slabs, with the film still strained.", "shortest_distance_across_A": "The shortest distance between an atom of the substrate and one of the film.", "interface_dipole_eV": "How far joining raises the film's levels against the substrate's, from where a common vacuum level puts them."}, "search": ["the learned potential PET-MAD, with D3's dispersion, relaxed 32 placings, and has a work of separation of 1.99 J/m² for this one", "WS₂ ends, before relaxing and in one cell of its face, in S, W at 1.6 Å", "VRh₃ ends, before relaxing and in one cell of its face, in VRh₃, VRh₃ at 2.2 Å"], "other_endings": [], "bonding": "shortest distance across 2.33 Å (Rh–S, the film's atom first); contacts within 1.17 times their covalent radii and 0.7 Å of both atoms' shortest: Rh–S 11.5 per nm² at 2.33 Å", "structure": {"cell_A": [[0.0, 5.486, 0.0], [-4.751, -2.743, 0.0], [0.0, 0.0, 48.0]], "symbols": "S W S S W S S W S S W S S W S S W S S W S S W S S W S S W S S W S S W S V Rh Rh Rh V Rh Rh Rh V Rh Rh Rh V Rh Rh Rh V Rh Rh Rh V Rh Rh Rh", "substrate_atoms": 36, "positions_from_the_learned_potential_A": [[-1.58, 0.91, 6.68], [-3.17, 1.83, 8.24], [-1.58, 0.91, 9.8], [-3.17, 1.83, 12.85], [-1.58, 0.91, 14.42], [-3.17, 1.83, 15.98], [-1.58, 0.91, 19.06], [-3.17, 1.83, 20.62], [-1.58, 0.91, 22.19], [-3.18, 1.82, 25.26], [-1.58, 0.92, 26.82], [-3.13, 1.86, 28.39], [-3.17, 3.66, 6.68], [-0.0, 1.83, 8.24], [-3.17, 3.66, 9.8], [-4.75, -0.91, 12.85], [-3.17, -1.83, 14.42], [-4.75, -0.91, 15.98], [-3.17, -1.83, 19.06], [-4.75, -0.91, 20.62], [-3.17, -1.83, 22.19], [-0.0, 1.85, 25.26], [-3.17, -1.83, 26.81], [-4.74, -0.96, 28.39], [-4.75, 0.91, 6.68], [-1.58, 4.57, 8.24], [-4.75, 0.91, 9.8], [-1.58, 4.57, 12.85], [-0.0, 3.66, 14.42], [-1.58, 4.57, 15.98], [-0.0, 3.66, 19.06], [-1.58, 4.57, 20.62], [-0.0, 3.66, 22.19], [-1.56, 4.57, 25.26], [-4.75, 0.92, 26.86], [-1.63, -0.9, 28.39], [-1.55, 0.92, 41.16], [-3.94, -0.48, 41.32], [-3.94, 2.32, 41.32], [-1.62, 3.66, 41.32], [-3.16, -1.82, 39.34], [-0.78, 5.03, 39.21], [-0.78, 2.3, 39.21], [-3.16, 0.92, 39.22], [-4.73, 0.93, 37.01], [-2.36, 2.28, 37.07], [-2.36, -0.44, 37.07], [-0.0, 0.92, 37.07], [-1.57, 0.92, 35.05], [-3.99, -0.47, 34.94], [-3.92, 2.27, 34.94], [-1.57, 3.71, 34.94], [-3.15, 3.66, 32.7], [-0.7, -0.38, 32.79], [-0.89, 2.33, 32.8], [-3.14, 0.8, 32.8], [-4.74, 0.92, 30.92], [-2.54, 2.19, 30.64], [-2.2, -0.55, 30.64], [-4.74, -1.63, 30.64]], "relaxed_positions_A": [[-1.58, 0.91, 6.68], [-3.17, 1.83, 8.24], [-1.58, 0.91, 9.8], [-3.17, 1.83, 12.85], [-1.58, 0.91, 14.42], [-3.17, 1.83, 15.98], [-1.58, 0.91, 19.06], [-3.17, 1.83, 20.62], [-1.58, 0.91, 22.19], [-3.18, 1.82, 25.27], [-1.58, 0.92, 26.81], [-3.12, 1.87, 28.41], [-3.17, 3.66, 6.68], [-0.0, 1.83, 8.24], [-3.17, 3.66, 9.8], [-4.75, -0.91, 12.85], [-3.17, -1.83, 14.42], [-4.75, -0.91, 15.98], [-3.17, -1.83, 19.06], [-4.75, -0.91, 20.62], [-3.17, -1.83, 22.19], [0.0, 1.85, 25.27], [-3.16, -1.83, 26.8], [-4.74, -0.97, 28.41], [-4.75, 0.91, 6.68], [-1.58, 4.57, 8.24], [-4.75, 0.91, 9.8], [-1.58, 4.57, 12.85], [0.0, 3.66, 14.42], [-1.58, 4.57, 15.98], [0.0, 3.66, 19.06], [-1.58, 4.57, 20.62], [0.0, 3.66, 22.19], [-1.56, 4.57, 25.27], [-4.75, 0.92, 26.87], [-1.64, -0.89, 28.41], [-1.55, 0.92, 41.18], [-3.94, -0.48, 41.35], [-3.94, 2.32, 41.35], [-1.62, 3.66, 41.35], [-3.16, -1.82, 39.37], [-0.78, 5.03, 39.24], [-0.78, 2.3, 39.24], [-3.16, 0.92, 39.24], [-4.73, 0.93, 37.04], [-2.36, 2.28, 37.1], [-2.36, -0.44, 37.1], [-0.0, 0.92, 37.1], [-1.56, 0.93, 35.07], [-3.99, -0.47, 34.96], [-3.91, 2.27, 34.96], [-1.57, 3.71, 34.96], [-3.16, 3.66, 32.73], [-0.67, -0.37, 32.8], [-0.92, 2.35, 32.8], [-3.15, 0.77, 32.8], [-4.74, 0.92, 30.94], [-2.57, 2.18, 30.65], [-2.17, -0.57, 30.65], [-4.74, -1.59, 30.65]], "largest_force_eV_per_A": 0.016}, "run_times": ["structure search with the learned potential PET-MAD and D3 (60 atoms): 123 s on 16 vCPUs (Intel Xeon).", "r²SCAN+rVV10 potentials and edges of a bulk crystal in our DFT code (6 atoms): 7 s on 16 vCPUs (AMD EPYC).", "HSE06 band edges of a bulk crystal in our DFT code (6 atoms): 10 s on 16 vCPUs (AMD EPYC).", "r²SCAN+rVV10 relaxation of a slab in our DFT code, 3 runs (24 to 60 atoms): 33 to 152 s each on 16 vCPUs (AMD EPYC, Intel Xeon).", "r²SCAN+rVV10 single point of a slab in our DFT code, 3 runs (24 to 60 atoms): 81 to 245 s each on 16 vCPUs (AMD EPYC, Intel Xeon)."]}